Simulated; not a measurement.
{"material": "R-3m RbSmS₂(10-14) on Pnma AlO₂H(100)", "family": "junctions of semiconductors and insulators", "design": {"substrate": "AlO2H", "film": "RbSmS2", "fit": 1}, "method": "One abrupt interface between two stoichiometric slabs in vacuum, at 0 K, with the film strained to the substrate. Indices are on the axes of each space group's standard setting. Each crystal was relaxed beforehand in r²SCAN+rVV10 in VASP. The learned potential PET-MAD ranked its faces and endings, and with D3 chose the arrangement, and but for magnetic metals and some other magnets set the film's thinning and inner displacements and each slab's far face, which DFT holds as they are. r²SCAN+rVV10 in our DFT code (PAW, 480 eV, dipole correction) relaxed up to 6 Å on each side of the interface, and the same atoms of each slab alone, for up to three pairs of endings. The values are those of the pair with the highest work of separation less the cost of its two cuts, which is the potential's less what the bare slabs gain in DFT. Band edges are those of the unstrained bulk crystals in HSE06, plus any spin–orbit shift from r²SCAN in VASP, lined up by the atoms' potentials in each slab's middle, and followed to the interface along any field there.", "check_against_measurements": {"summary": "The valence offsets were compared with published measurements on 103 pairs, whatever face was measured, and the conduction offsets on 40, many of them derived from measured gaps. They were 0.91 and 0.93 eV off (root mean square). Half of the valence offsets were within 0.38 eV, but 19 missed by over 1 eV, and the worst by 3.9 eV. Sorted afterwards, those with a face that is said to be made neutral by a partly filled plane, or with a warning of a field, did no better than predicting no change, and those with a gap of over 6 eV were about 1.2 eV off. The work and the dipole are unchecked. About a fifth of the library was added after this comparison: most of its magnets, ordered alloys and semimetals, every crystal of over 24 atoms, and those with Pr, Nd or a noble gas.", "properties": {"valence offset": {"bar": "missed, with a mean error in a change of 0.92 eV, against a bar of 0.35 and 1.76 for predicting no change", "least_change_taken_as_resolved": "0.95 eV"}, "conduction offset": {"bar": "missed, with a mean error in a change of 0.70 eV, against a bar of 0.35 and 1.42 for predicting no change", "least_change_taken_as_resolved": "0.95 eV"}}}, "known_limit": "Where our DFT code holds a lanthanide's 4f shell in the core, it uses pslibrary's PAW files with an added f projector. That projector was set by agreement with VASP, so a repeat in VASP isn't wholly independent.", "warnings": ["The 4f electrons of Sm are held in the core, as for a trivalent atom, by pslibrary's PAW files with an added f projector that was set by agreement with VASP.", "Nothing tests how far the two crystals would react in time, or whether this interface could be grown. Other faces, endings or oxygen contents can give very different values."], "substrate": {"formula": "AlO2H", "space_group": "Pnma", "lattice_lengths_A": [9.377, 2.834, 4.359], "face": "(100)", "cells_in_the_ending": 1, "outer_planes_before_relaxing": "O, H at 0.3 Å, Al at 0.8 Å, O at 1.4 Å", "on_the_relaxed_bare_face": "each element's outermost atom lies at a depth of 0.0 Å for H, 0.2 Å for O and 1.2 Å for Al", "hse06_gap_eV": 7.85, "r2scan_rvv10_gap_without_spin_orbit_coupling_eV": 6.74, "spin_orbit_coupling_included": false, "bare_ionisation_energy_eV": 7.91, "bare_electron_affinity_eV": 0.06}, "film": {"formula": "RbSmS2", "space_group": "R-3m", "lattice_lengths_A": [4.138, 4.138, 22.897], "face": "(10-14)", "cells_in_the_ending": 1, "outer_planes_before_relaxing": "RbSmS, S at 0.4 Å", "on_the_relaxed_bare_face": "each element's outermost atom lies at a depth of 0.0 Å for Rb, 0.0 Å for S and 0.4 Å for Sm", "note": "The lattice lengths are the unstrained crystal's, and the bare levels the strained film's.", "hse06_gap_eV": 3.09, "r2scan_rvv10_gap_without_spin_orbit_coupling_eV": 2.55, "spin_orbit_coupling_included": true, "bare_ionisation_energy_eV": 5.14, "bare_electron_affinity_eV": 2.05}, "fit": "2 cells of RbSmS₂(10-14) on 6 of AlO₂H(100), with [1-210] along [010], in 74.1 Å² and 240 atoms; the film is strained by +2.7% and −3.2% in the plane and +0.5% along its normal", "values": {"valence_offset_eV": 2.67, "conduction_offset_eV": -2.09, "work_of_separation_J_per_m2": 0.63, "shortest_distance_across_A": 2.25, "interface_dipole_eV": -0.11, "alignment": "straddling (type I), with the lower conduction edge in RbSmS₂ and the higher valence edge in RbSmS₂"}, "standard_errors": {}, "definitions": {"valence_offset_eV": "The film's valence edge less the substrate's.", "conduction_offset_eV": "The film's conduction edge less the substrate's.", "work_of_separation_J_per_m2": "The energy to part the interface into two relaxed slabs, with the film still strained.", "shortest_distance_across_A": "The shortest distance between an atom of the substrate and one of the film.", "interface_dipole_eV": "How far joining raises the film's levels against the substrate's, from where a common vacuum level puts them."}, "search": ["the learned potential PET-MAD, with D3's dispersion, relaxed 32 placings, and has a work of separation of 0.63 J/m² for this one", "AlO₂H ends, before relaxing and in one cell of its face, in O, H at 0.3 Å, Al at 0.8 Å, O at 1.4 Å", "RbSmS₂ ends, before relaxing and in one cell of its face, in RbSmS, S at 0.4 Å", "the potential has no spin, and was given Y in place of Sm"], "other_endings": [], "bonding": "shortest distance across 2.25 Å (S–H, the film's atom first); contacts within 1.17 times their covalent radii and 0.7 Å of both atoms' shortest: Sm–O 4.0 per nm² at 2.50–2.74 Å, Rb–O 4.0 per nm² at 2.72–2.95 Å, Rb–H 2.7 per nm² at 2.82–2.83 Å", "structure": {"cell_A": [[8.502, 0.0, 0.0], [0.0, 8.719, 0.0], [0.0, 0.0, 50.4]], "symbols": "O H Al O O Al H O O H Al O O Al H O O H Al O O Al H O O H Al O O Al H O O H Al O O Al H O O H Al O O Al H O O H Al O O Al H O O H Al O O Al H O O H Al O O Al H O O H Al O O Al H O O H Al O O Al H O O H Al O O Al H O O H Al O O Al H O O H Al O O Al H O O H Al O O Al H O O H Al O O Al H O O H Al O O Al H O O H Al O O Al H O O H Al O O Al H O O H Al O O Al H O O H Al O O Al H O O H Al O O Al H O O H Al O O Al H O O H Al O O Al H O S Rb Sm S S Rb Sm S S Rb Sm S S Rb Sm S S Rb Sm S S Rb Sm S S Rb Sm S S Rb Sm S S Rb Sm S S Rb Sm S S Rb Sm S S Rb Sm S", "substrate_atoms": 192, "positions_from_the_learned_potential_A": [[0.71, 0.56, 7.44], [0.71, 1.53, 7.4], [2.13, 4.17, 8.44], [0.71, 3.04, 8.85], [2.13, 0.9, 9.88], [0.71, 1.98, 10.35], [2.12, 3.99, 10.89], [2.13, 3.04, 11.21], [0.71, 1.31, 12.23], [0.71, 0.37, 12.57], [2.13, 2.38, 13.06], [0.71, 3.46, 13.58], [2.13, 1.28, 14.55], [0.71, 0.2, 15.07], [2.13, 2.55, 15.56], [2.13, 3.49, 15.9], [0.71, 0.87, 16.91], [0.71, 1.81, 17.26], [2.13, 4.16, 17.75], [0.71, 3.08, 18.26], [2.13, 0.9, 19.24], [0.71, 1.98, 19.76], [2.13, 3.99, 20.25], [2.13, 3.05, 20.59], [0.72, 1.31, 21.63], [0.7, 0.38, 21.97], [2.12, 2.37, 22.47], [0.71, 3.46, 22.95], [2.13, 1.3, 24.02], [0.67, 0.23, 24.46], [2.13, 2.77, 25.27], [2.13, 3.74, 25.32], [0.71, 4.92, 7.44], [0.71, 5.89, 7.4], [2.13, 8.53, 8.44], [0.71, 7.4, 8.85], [2.13, 5.26, 9.88], [0.71, 6.34, 10.35], [2.12, 8.35, 10.89], [2.13, 7.4, 11.21], [0.71, 5.67, 12.23], [0.71, 4.73, 12.57], [2.13, 6.74, 13.06], [0.71, 7.82, 13.58], [2.13, 5.64, 14.55], [0.71, 4.56, 15.07], [2.13, 6.91, 15.56], [2.13, 7.85, 15.9], [0.71, 5.23, 16.91], [0.71, 6.17, 17.26], [2.13, 8.52, 17.75], [0.71, 7.44, 18.26], [2.13, 5.26, 19.24], [0.71, 6.34, 19.76], [2.13, 8.35, 20.25], [2.13, 7.41, 20.59], [0.72, 5.68, 21.63], [0.72, 4.74, 21.94], [2.12, 6.77, 22.47], [0.71, 7.82, 23.0], [2.13, 5.71, 24.02], [0.7, 4.55, 24.38], [2.13, 7.09, 25.16], [2.13, 8.04, 25.44], [3.54, 0.56, 7.44], [3.54, 1.53, 7.4], [4.96, 4.17, 8.44], [3.54, 3.04, 8.85], [4.96, 0.9, 9.88], [3.54, 1.98, 10.35], [4.96, 3.99, 10.89], [4.96, 3.04, 11.21], [3.54, 1.31, 12.23], [3.54, 0.37, 12.57], [4.96, 2.38, 13.06], [3.54, 3.46, 13.58], [4.96, 1.28, 14.55], [3.54, 0.2, 15.07], [4.96, 2.55, 15.56], [4.96, 3.49, 15.9], [3.54, 0.87, 16.91], [3.54, 1.81, 17.26], [4.96, 4.16, 17.75], [3.54, 3.08, 18.26], [4.96, 0.9, 19.24], [3.54, 1.98, 19.76], [4.96, 3.99, 20.25], [4.96, 3.05, 20.59], [3.53, 1.31, 21.63], [3.54, 0.38, 21.96], [4.95, 2.38, 22.45], [3.54, 3.46, 22.95], [4.96, 1.29, 23.92], [3.58, 0.23, 24.44], [4.84, 2.95, 25.81], [4.95, 3.84, 25.42], [3.54, 4.92, 7.44], [3.54, 5.89, 7.4], [4.96, 8.53, 8.44], [3.54, 7.4, 8.85], [4.96, 5.26, 9.88], [3.54, 6.34, 10.35], [4.96, 8.35, 10.89], [4.96, 7.4, 11.21], [3.54, 5.67, 12.23], [3.54, 4.73, 12.57], [4.96, 6.74, 13.06], [3.54, 7.82, 13.58], [4.96, 5.64, 14.55], [3.54, 4.56, 15.07], [4.96, 6.91, 15.56], [4.96, 7.85, 15.9], [3.54, 5.23, 16.91], [3.54, 6.17, 17.26], [4.96, 8.52, 17.75], [3.54, 7.44, 18.26], [4.96, 5.26, 19.24], [3.54, 6.34, 19.76], [4.96, 8.35, 20.25], [4.96, 7.41, 20.59], [3.53, 5.68, 21.63], [3.53, 4.74, 21.94], [4.95, 6.74, 22.44], [3.54, 7.82, 22.99], [4.97, 5.67, 23.95], [3.55, 4.55, 24.38], [5.04, 7.09, 25.12], [5.06, 8.04, 25.34], [6.38, 0.56, 7.44], [6.38, 1.53, 7.4], [7.79, 4.17, 8.44], [6.38, 3.04, 8.85], [7.79, 0.9, 9.88], [6.38, 1.98, 10.35], [7.79, 3.99, 10.89], [7.79, 3.04, 11.21], [6.38, 1.31, 12.23], [6.38, 0.37, 12.57], [7.79, 2.38, 13.06], [6.38, 3.46, 13.58], [7.79, 1.28, 14.55], [6.38, 0.2, 15.07], [7.79, 2.55, 15.56], [7.79, 3.49, 15.9], [6.38, 0.87, 16.91], [6.38, 1.81, 17.26], [7.79, 4.16, 17.75], [6.38, 3.08, 18.26], [7.79, 0.9, 19.24], [6.38, 1.98, 19.76], [7.79, 3.99, 20.25], [7.79, 3.05, 20.59], [6.38, 1.32, 21.59], [6.37, 0.37, 21.88], [7.8, 2.38, 22.45], [6.38, 3.45, 22.94], [7.79, 1.29, 23.92], [6.38, 0.21, 24.27], [7.92, 2.94, 25.8], [7.81, 3.84, 25.41], [6.38, 4.92, 7.44], [6.38, 5.89, 7.4], [7.79, 8.53, 8.44], [6.38, 7.4, 8.85], [7.79, 5.26, 9.88], [6.38, 6.34, 10.35], [7.79, 8.35, 10.89], [7.79, 7.4, 11.21], [6.38, 5.67, 12.23], [6.38, 4.73, 12.57], [7.79, 6.74, 13.06], [6.38, 7.82, 13.58], [7.79, 5.64, 14.55], [6.38, 4.56, 15.07], [7.79, 6.91, 15.56], [7.79, 7.85, 15.9], [6.38, 5.23, 16.91], [6.38, 6.17, 17.26], [7.79, 8.52, 17.75], [6.38, 7.44, 18.26], [7.79, 5.26, 19.24], [6.38, 6.34, 19.76], [7.79, 8.35, 20.25], [7.79, 7.41, 20.59], [6.38, 5.67, 21.6], [6.37, 4.72, 21.91], [7.8, 6.74, 22.44], [6.38, 7.81, 22.89], [7.78, 5.67, 23.96], [6.38, 4.51, 24.37], [7.71, 7.08, 25.11], [7.69, 8.04, 25.34], [6.4, 6.47, 42.96], [0.03, 3.84, 43.0], [0.03, 8.13, 42.52], [2.15, 1.29, 42.51], [0.03, 8.21, 39.91], [6.41, 5.63, 39.79], [6.4, 1.36, 39.78], [0.03, 3.13, 39.56], [6.4, 1.3, 37.01], [0.03, 7.43, 36.8], [0.03, 3.07, 36.79], [2.15, 4.84, 36.59], [0.03, 3.14, 33.95], [6.4, 0.55, 33.74], [6.4, 4.91, 33.74], [0.03, 6.68, 33.54], [6.4, 4.84, 31.04], [0.02, 2.28, 30.7], [0.02, 6.66, 30.75], [2.15, 8.48, 30.56], [0.05, 6.53, 28.06], [6.4, 4.04, 27.92], [6.4, 8.32, 27.65], [0.05, 1.42, 27.39], [2.15, 6.47, 42.96], [4.28, 3.84, 43.0], [4.28, 8.13, 42.52], [6.41, 1.29, 42.51], [4.28, 8.21, 39.91], [2.16, 5.63, 39.79], [2.15, 1.36, 39.78], [4.28, 3.13, 39.56], [2.15, 1.3, 37.01], [4.28, 7.43, 36.8], [4.28, 3.07, 36.79], [6.41, 4.84, 36.59], [4.28, 3.14, 33.95], [2.15, 0.55, 33.74], [2.15, 4.91, 33.74], [4.28, 6.68, 33.54], [2.15, 4.84, 31.05], [4.29, 2.28, 30.71], [4.29, 6.66, 30.75], [6.4, 8.47, 30.43], [4.25, 6.53, 28.06], [2.16, 4.0, 28.01], [2.15, 8.39, 27.83], [4.25, 1.42, 27.42]], "relaxed_positions_A": [[0.71, 0.56, 7.44], [0.71, 1.53, 7.4], [2.13, 4.17, 8.44], [0.71, 3.04, 8.85], [2.13, 0.9, 9.88], [0.71, 1.98, 10.35], [2.12, 3.99, 10.89], [2.13, 3.04, 11.21], [0.71, 1.31, 12.23], [0.71, 0.37, 12.57], [2.13, 2.38, 13.06], [0.71, 3.46, 13.58], [2.13, 1.28, 14.55], [0.71, 0.2, 15.07], [2.13, 2.55, 15.56], [2.13, 3.49, 15.9], [0.71, 0.87, 16.91], [0.71, 1.81, 17.26], [2.13, 4.16, 17.75], [0.71, 3.08, 18.26], [2.13, 0.9, 19.24], [0.71, 1.98, 19.76], [2.13, 3.99, 20.25], [2.13, 3.05, 20.59], [0.72, 1.31, 21.62], [0.71, 0.37, 21.95], [2.13, 2.36, 22.48], [0.71, 3.45, 22.94], [2.13, 1.29, 24.0], [0.68, 0.22, 24.45], [2.12, 2.77, 25.36], [2.13, 3.75, 25.33], [0.71, 4.92, 7.44], [0.71, 5.89, 7.4], [2.13, 8.53, 8.44], [0.71, 7.4, 8.85], [2.13, 5.26, 9.88], [0.71, 6.34, 10.35], [2.12, 8.35, 10.89], [2.13, 7.4, 11.21], [0.71, 5.67, 12.23], [0.71, 4.73, 12.57], [2.13, 6.74, 13.06], [0.71, 7.82, 13.58], [2.13, 5.64, 14.55], [0.71, 4.56, 15.07], [2.13, 6.91, 15.56], [2.13, 7.85, 15.9], [0.71, 5.23, 16.91], [0.71, 6.17, 17.26], [2.13, 8.52, 17.75], [0.71, 7.44, 18.26], [2.13, 5.26, 19.24], [0.71, 6.34, 19.76], [2.13, 8.35, 20.25], [2.13, 7.41, 20.59], [0.72, 5.68, 21.62], [0.72, 4.73, 21.93], [2.13, 6.76, 22.48], [0.71, 7.82, 22.99], [2.13, 5.69, 24.0], [0.7, 4.54, 24.39], [2.13, 7.09, 25.17], [2.13, 8.04, 25.42], [3.54, 0.56, 7.44], [3.54, 1.53, 7.4], [4.96, 4.17, 8.44], [3.54, 3.04, 8.85], [4.96, 0.9, 9.88], [3.54, 1.98, 10.35], [4.96, 3.99, 10.89], [4.96, 3.04, 11.21], [3.54, 1.31, 12.23], [3.54, 0.37, 12.57], [4.96, 2.38, 13.06], [3.54, 3.46, 13.58], [4.96, 1.28, 14.55], [3.54, 0.2, 15.07], [4.96, 2.55, 15.56], [4.96, 3.49, 15.9], [3.54, 0.87, 16.91], [3.54, 1.81, 17.26], [4.96, 4.16, 17.75], [3.54, 3.08, 18.26], [4.96, 0.9, 19.24], [3.54, 1.98, 19.76], [4.96, 3.99, 20.25], [4.96, 3.05, 20.59], [3.54, 1.31, 21.61], [3.55, 0.37, 21.94], [4.96, 2.38, 22.46], [3.54, 3.46, 22.94], [4.96, 1.28, 23.91], [3.57, 0.22, 24.45], [4.84, 2.98, 25.86], [4.95, 3.85, 25.42], [3.54, 4.92, 7.44], [3.54, 5.89, 7.4], [4.96, 8.53, 8.44], [3.54, 7.4, 8.85], [4.96, 5.26, 9.88], [3.54, 6.34, 10.35], [4.96, 8.35, 10.89], [4.96, 7.4, 11.21], [3.54, 5.67, 12.23], [3.54, 4.73, 12.57], [4.96, 6.74, 13.06], [3.54, 7.82, 13.58], [4.96, 5.64, 14.55], [3.54, 4.56, 15.07], [4.96, 6.91, 15.56], [4.96, 7.85, 15.9], [3.54, 5.23, 16.91], [3.54, 6.17, 17.26], [4.96, 8.52, 17.75], [3.54, 7.44, 18.26], [4.96, 5.26, 19.24], [3.54, 6.34, 19.76], [4.96, 8.35, 20.25], [4.96, 7.41, 20.59], [3.53, 5.68, 21.62], [3.54, 4.73, 21.93], [4.95, 6.73, 22.45], [3.54, 7.82, 22.98], [4.97, 5.66, 23.94], [3.55, 4.54, 24.39], [5.02, 7.08, 25.14], [5.05, 8.04, 25.34], [6.38, 0.56, 7.44], [6.38, 1.53, 7.4], [7.79, 4.17, 8.44], [6.38, 3.04, 8.85], [7.79, 0.9, 9.88], [6.38, 1.98, 10.35], [7.79, 3.99, 10.89], [7.79, 3.04, 11.21], [6.38, 1.31, 12.23], [6.38, 0.37, 12.57], [7.79, 2.38, 13.06], [6.38, 3.46, 13.58], [7.79, 1.28, 14.55], [6.38, 0.2, 15.07], [7.79, 2.55, 15.56], [7.79, 3.49, 15.9], [6.38, 0.87, 16.91], [6.38, 1.81, 17.26], [7.79, 4.16, 17.75], [6.38, 3.08, 18.26], [7.79, 0.9, 19.24], [6.38, 1.98, 19.76], [7.79, 3.99, 20.25], [7.79, 3.05, 20.59], [6.38, 1.32, 21.59], [6.38, 0.36, 21.87], [7.8, 2.37, 22.46], [6.38, 3.44, 22.94], [7.79, 1.28, 23.91], [6.38, 0.2, 24.28], [7.92, 2.97, 25.85], [7.8, 3.85, 25.42], [6.38, 4.92, 7.44], [6.38, 5.89, 7.4], [7.79, 8.53, 8.44], [6.38, 7.4, 8.85], [7.79, 5.26, 9.88], [6.38, 6.34, 10.35], [7.79, 8.35, 10.89], [7.79, 7.4, 11.21], [6.38, 5.67, 12.23], [6.38, 4.73, 12.57], [7.79, 6.74, 13.06], [6.38, 7.82, 13.58], [7.79, 5.64, 14.55], [6.38, 4.56, 15.07], [7.79, 6.91, 15.56], [7.79, 7.85, 15.9], [6.38, 5.23, 16.91], [6.38, 6.17, 17.26], [7.79, 8.52, 17.75], [6.38, 7.44, 18.26], [7.79, 5.26, 19.24], [6.38, 6.34, 19.76], [7.79, 8.35, 20.25], [7.79, 7.41, 20.59], [6.38, 5.66, 21.59], [6.38, 4.72, 21.9], [7.8, 6.74, 22.45], [6.38, 7.8, 22.89], [7.78, 5.66, 23.94], [6.38, 4.51, 24.38], [7.73, 7.08, 25.14], [7.71, 8.04, 25.34], [6.4, 6.39, 43.14], [0.02, 3.76, 43.17], [0.02, 8.05, 42.7], [2.15, 1.2, 42.68], [0.02, 8.13, 40.08], [6.4, 5.55, 39.96], [6.4, 1.28, 39.95], [0.02, 3.05, 39.73], [6.4, 1.22, 37.18], [0.02, 7.35, 36.97], [0.02, 2.99, 36.97], [2.15, 4.76, 36.76], [0.02, 3.06, 34.13], [6.4, 0.47, 33.92], [6.4, 4.83, 33.91], [0.02, 6.6, 33.71], [6.4, 4.77, 31.12], [0.01, 2.27, 30.82], [0.01, 6.62, 30.87], [2.15, 8.5, 30.67], [0.04, 6.5, 28.09], [6.4, 4.01, 27.98], [6.4, 8.34, 27.7], [0.06, 1.47, 27.4], [2.15, 6.39, 43.14], [4.28, 3.76, 43.17], [4.27, 8.05, 42.7], [6.4, 1.2, 42.68], [4.27, 8.13, 40.08], [2.15, 5.55, 39.96], [2.15, 1.28, 39.95], [4.27, 3.05, 39.73], [2.15, 1.22, 37.18], [4.27, 7.35, 36.97], [4.27, 2.99, 36.97], [6.4, 4.76, 36.76], [4.27, 3.06, 34.13], [2.15, 0.47, 33.92], [2.15, 4.83, 33.91], [4.27, 6.6, 33.71], [2.15, 4.78, 31.13], [4.28, 2.27, 30.82], [4.28, 6.62, 30.87], [6.4, 8.49, 30.52], [4.25, 6.5, 28.09], [2.15, 4.0, 28.05], [2.15, 8.4, 27.9], [4.24, 1.47, 27.42]], "largest_force_eV_per_A": 0.059}, "run_times": ["structure search with the learned potential PET-MAD and D3 (240 atoms): 1,011 s on 16 vCPUs (AMD EPYC).", "r²SCAN+rVV10 potentials and edges of a bulk crystal in our DFT code, 2 runs (4 to 16 atoms): 8 to 11 s each on 16 vCPUs (AMD EPYC).", "HSE06 band edges of a bulk crystal in our DFT code (16 atoms): 5 s on 16 vCPUs (AMD EPYC).", "HSE06 band edges of a bulk crystal in our DFT code (4 atoms): 29 s on 16 vCPUs (AMD EPYC).", "r²SCAN+rVV10 relaxation of a slab in our DFT code, 3 runs (48 to 240 atoms): 99 to 1,100 s each on 16 vCPUs (Intel Xeon).", "r²SCAN+rVV10 single point of a slab in our DFT code, 3 runs (48 to 240 atoms): 50 to 484 s each on 16 vCPUs (Intel Xeon)."]}